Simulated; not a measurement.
{"formula": "Sr5P4", "space_group": "Cmce", "property": "Bader charges", "method": {"name": "r²SCAN+rVV10, with Bader's analysis of the density", "program": "our DFT code", "known_error": "In our tests on over 100 crystals, our DFT code's and VASP's mean charges of an element differed by 0.01 e in the median, and by about 0.3 e at most, in perchlorates, where our DFT code's match a calculation with all the electrons."}, "notes": ["Sites are numbered by element in the order of the structure's list, and are given only where an element's atoms differ by 0.05 e or more.", "A Bader charge is not an oxidation state: in a salt it's usually smaller, and in an alloy it also counts how the atoms share the space.", "Our own script averages the atoms' charges, and gives any maximum of the density on a bond between two like atoms of a non-metal or metalloid to those atoms."], "caution": "The crystal's structure or ground state is in some doubt; see the notes after the results.", "values": {"mean_charges_e": {"Sr": 1.39, "P": -1.73}, "charges_of_unlike_sites_e": {"P1": -2.04, "P2": -1.43}, "mean_basin_volumes_Å3": {"Sr": 20.1, "P": 36.9}}, "structure": {"cell": {"a": 15.725, "b": 7.917, "c": 7.963}, "sites": [["Sr", "4a", 0, 0, 0], ["Sr", "16g", 0.147, 0.1687, 0.3364], ["P", "8d", 0.1964, 0, 0], ["P", "8f", 0, 0.103, 0.6025]], "relaxed_in": "r²SCAN+rVV10", "starting_structure": "a guess, made by putting other elements into another crystal's structure, and relaxing or resizing it with learned potentials"}, "ground_state": {"method": "r²SCAN+rVV10", "program": "our DFT code", "energy_above_hull_meV_per_atom": 0, "magnetic_order": "none"}, "notes_on_the_results": {"notes": ["The remaining notes are on the crystal's structure and ground state.", "The crystal's relaxation began in space group Pnma with 36 atoms in the primitive cell, and ended within 0.03 Å of the higher symmetry of space group Cmce.", "At its size, the gap in r²SCAN+rVV10 is typically 20 to 40% too narrow, by our tests, and can be under half the real one."]}, "run_times": {"this_property": ["Our DFT code, r²SCAN+rVV10 single point with Bader charges (18 atoms, 90 k-points): 13 s on 16 vCPUs (AMD EPYC)."]}}